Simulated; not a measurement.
{"series": "Local modes of C_O–Ta_Hf in Hf₀.₅Zr₀.₅O₂ in hafnia's polar orthorhombic form, with Hf and Zr in alternate (001) planes, by charge", "what_changes": "the charge", "about": "These values are gathered from the members' own records, and the series may have further members that aren't given here. A pair of members is compared in the methods that have both. The methods disagree on it if two put it in opposite orders, each by more than any stated margin, and it's otherwise too close to tell if one is within that margin. Signs are counted likewise. A percentage is null where the mean size is within the margin. Agreement between methods doesn't show that they're right.", "quantities": [{"quantity": "the harmonic wavenumber of the highest local vibrational mode of the defect's light atoms and their neighbours, in cm⁻¹", "methods_and_checks": ["Plane-wave PAW DFT in VASP, by finite displacements, in cells of 64 to 224 sites. Each method relaxes the defect itself, on one fixed lattice. A mode counts as local only outside the host's phonon bands, so a defect with none may still vibrate faster than one whose mode lies in a gap between them. Another method's value is for the mode that is highest in r²SCAN, though it may not be that method's own highest. It's r²SCAN's value times their ratio, which may be from a smaller cell or fewer k-points. A small v is a vacancy. For modes of heavier atoms, r²SCAN passed a check against 45 measured lines in semiconductors, with none in an oxide. It found no mode for one. Its harmonic values of the rest were 2.0% off on average and 9% at worst, and its changes between defects in one host were 8% off, with the right sign in 269 of the 270 that were over 3%. HSE06 was about 2% off, and PBEsol and RPBE 3 to 4% too low."], "members": [{"member": "-3", "note": "In r²SCAN it lies 9% above the host's phonon bands. The light atom with the largest share is C (84%), which is nearest to Ta at 1.98 Å and Zr at 2.14 Å.", "r²SCAN": 853.0, "HSE06": 866.0, "PBEsol": 832.0, "RPBE": 841.0}, {"member": "-1", "note": "In r²SCAN it lies 18% above the host's phonon bands. The light atom with the largest share is C (85%), which is nearest to Ta at 1.95 Å and Zr at 2.15 Å.", "r²SCAN": 923.0, "HSE06": 935.0, "PBEsol": 893.0, "RPBE": 908.0}, {"member": "+3", "note": "In r²SCAN it lies 23% above the host's phonon bands. The light atom with the largest share is C (81%), which is nearest to O at 1.49 Å and O at 1.51 Å.", "r²SCAN": 961.0, "HSE06": 999.0, "PBEsol": 956.0, "RPBE": 948.0}], "agreement": {"margin": 10.0, "all methods": {"on_each_member's_sign": {"agree": 3, "disagree": 0}, "on_each_pair's_order": {"agree": 3, "disagree": 0}}, "HSE06 against r²SCAN": {"on_each_member's_sign": {"agree": 3, "disagree": 0}, "on_each_pair's_order": {"agree": 3, "disagree": 0}, "mean_difference": 21.0, "mean_absolute_difference_as_percent_of_the_mean_size": 2.3, "mean_absolute_difference_in_changes_between_members_as_percent_of_their_mean_size": 24.1}, "PBEsol against r²SCAN": {"on_each_member's_sign": {"agree": 3, "disagree": 0}, "on_each_pair's_order": {"agree": 3, "disagree": 0}, "mean_difference": -18.7, "mean_absolute_difference_as_percent_of_the_mean_size": 2.0, "mean_absolute_difference_in_changes_between_members_as_percent_of_their_mean_size": 23.1}, "RPBE against r²SCAN": {"on_each_member's_sign": {"agree": 3, "disagree": 0}, "on_each_pair's_order": {"agree": 3, "disagree": 0}, "mean_difference": -13.3, "mean_absolute_difference_as_percent_of_the_mean_size": 1.5, "mean_absolute_difference_in_changes_between_members_as_percent_of_their_mean_size": 2.8}}}]}